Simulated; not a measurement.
{"property": "segregation of a dopant, solute or vacancy to a planar fault", "host": "GaP", "host_structure": "zinc-blende", "fault": "intrinsic stacking fault on (1 1 1)", "guest": "C on a site of P, at a charge of −1", "series": ["Guests on sites of P at the intrinsic stacking fault on (1 1 1) in zinc-blende GaP"], "definition": "A segregation energy is that of the cell with the guest at a site, less that with it at the reference, 12.2 Å from the fault's middle. A negative one means that the fault binds the guest. The cell has a uniform background of opposite charge, and no free carriers. The record is for this charge alone, which needn't be the stable one. The fault is polar: in r²SCAN an electron's potential energy steps by −0.009 eV across it, as the height rises towards the cation face. So a negative guest lies 0.009 eV higher anywhere below the fault, until free carriers screen the step. Its energies are shifted to count from the crystal on the other side, with the repeated cell's own field taken out. Every method takes r²SCAN's step, so they agree more than they otherwise would.", "method": "r²SCAN, with plane waves and PAW, in a fixed periodic cell of 192 sites, in which the faults lie 25 Å apart and the guest 13.4 Å from its images. The learned potential PET-MAD, which knows no charge, relaxed 24 starts, with the guest or its neighbours pushed off each site. r²SCAN relaxed every atom, from each ideal site, shaken and without symmetry. The plane waves faded out smoothly about a cutoff of 390 eV, with Gaussian smearing of 0.01 eV, and energies are taken to zero width. The k-mesh was 2×2×1, shifted off Γ. The DFT code's search for lower electronic states ran on each final structure, and included magnetic ones. HSE06 and PBEsol repeated the main sites as single points on r²SCAN's structures, at 390 and 390 eV. The structures were scaled by 0.998 for PBEsol, which brings the pure host to that functional's own volume. There is no spin–orbit coupling, and no vibration or temperature. Neighbours are listed out to 2.88 Å, or to 1.22 times the nearest one's distance if that is more.", "known_errors": "No segregation energy has been checked against a measurement. Wider or longer cells moved ten guests' energies by 0.003 eV (3%) on average, and at most by 0.019. A search with about three times the starts, and harder shakes, changed one of 32 cases drawn at random by over 0.01 eV: an interstitial H, by 0.08. None of those guests had a lone pair.", "segregation_energy_on_the_site_nearest_the_fault's_middle_eV": {"r2SCAN": 0.061, "HSE06": 0.049, "PBEsol": 0.056}, "agreement": "The methods agree on the sign. They span 0.012, or 22% of their mean size.", "lowest_site_near_the_fault": {"height_ang": 5.92, "segregation_energy_eV": {"r2SCAN": 0.004, "HSE06": 0.005, "PBEsol": 0.004}}, "sites": [{"height_ang": -0.4, "segregation_energy_eV": {"r2SCAN": 0.061, "HSE06": 0.049, "PBEsol": 0.056}, "r2SCAN": {"without_the_guest": {"stacking": "hexagonal", "neighbours_ang": "3 Ga at 2.363, 1 Ga at 2.371", "bader_charge_e": -0.93}, "neighbours_ang": "3 Ga at 2.031, 1 Ga at 2.037", "move_off_the_site_ang": 0.0, "bader_charge_e": -1.46, "gap_on_a_mesh_that_misses_the_band_edges_eV": 1.94}}, {"height_ang": 2.77, "segregation_energy_eV": {"r2SCAN": 0.045, "HSE06": 0.037, "PBEsol": 0.039}, "r2SCAN": {"without_the_guest": {"stacking": "hexagonal", "neighbours_ang": "3 Ga at 2.362, 1 Ga at 2.371", "bader_charge_e": -0.92}, "neighbours_ang": "3 Ga at 2.031, 1 Ga at 2.039", "move_off_the_site_ang": 0.0, "bader_charge_e": -1.46, "gap_on_a_mesh_that_misses_the_band_edges_eV": 1.95}}, {"height_ang": -3.56, "segregation_energy_eV": {"r2SCAN": 0.022}, "r2SCAN": {"without_the_guest": {"stacking": "cubic", "neighbours_ang": "4 Ga at 2.362", "bader_charge_e": -0.93}, "neighbours_ang": "4 Ga at 2.031", "move_off_the_site_ang": 0.0, "bader_charge_e": -1.46, "gap_on_a_mesh_that_misses_the_band_edges_eV": 1.94}}, {"height_ang": 5.92, "segregation_energy_eV": {"r2SCAN": 0.004, "HSE06": 0.005, "PBEsol": 0.004}, "r2SCAN": {"without_the_guest": {"stacking": "cubic", "neighbours_ang": "4 Ga at 2.361", "bader_charge_e": -0.92}, "neighbours_ang": "4 Ga at 2.031", "move_off_the_site_ang": 0.01, "bader_charge_e": -1.46, "gap_on_a_mesh_that_misses_the_band_edges_eV": 1.95}}, {"height_ang": -9.86, "segregation_energy_eV": {"r2SCAN": 0.009}, "r2SCAN": {"without_the_guest": {"stacking": "cubic", "neighbours_ang": "4 Ga at 2.361", "bader_charge_e": -0.92}, "neighbours_ang": "4 Ga at 2.031", "move_off_the_site_ang": 0.0, "bader_charge_e": -1.46, "gap_on_a_mesh_that_misses_the_band_edges_eV": 1.95}}, {"height_ang": 12.21, "role": "the reference", "stands_at_eV": 0.0, "r2SCAN": {"without_the_guest": {"stacking": "cubic", "neighbours_ang": "4 Ga at 2.361", "bader_charge_e": -0.92}, "neighbours_ang": "4 Ga at 2.030", "move_off_the_site_ang": 0.0, "bader_charge_e": -1.46, "gap_on_a_mesh_that_misses_the_band_edges_eV": 1.96}}], "clean_fault_r2SCAN": {"energy_mJ_per_m2": 46.7, "expansion_along_the_normal_ang": 0.034, "volume_for_each_site_ang3": 20.28}, "perfect_crystal_r2SCAN": {"space_group": "F-43m (216)", "unstrained_cell_to_which_the_indices_refer": {"a_ang": 5.452, "b_ang": 5.452, "c_ang": 5.452, "alpha": 90.0, "beta": 90.0, "gamma": 90.0}, "bulk_modulus_at_fixed_shape_and_sites_GPa": 88, "unstrained_gap_eV": 1.85}, "structures_r2SCAN": {"about": "The atoms are those nearest the guest, in Å from it, with z along the fault's normal.", "cell_ang": [[11.565, -6.677, 0.0], [0.0, 13.355, 0.0], [0.0, 0.0, 25.216]], "at_a_height_of_-0.4_ang": ["C 0.000 0.000 0.000", "Ga 1.658 0.958 0.678", "Ga -0.001 -1.915 0.678", "Ga -1.659 0.958 0.678", "Ga 0.000 0.001 -2.037", "P 3.782 0.005 0.001", "P 1.887 -3.278 0.001", "P 1.895 3.274 0.001", "P -1.888 -3.278 0.001", "P -3.783 0.005 0.001", "P -1.896 3.274 0.001", "P -0.001 -2.185 3.096", "P 1.892 1.093 3.096", "P -1.893 1.093 3.096", "P 0.000 -2.174 -3.107", "P 1.883 1.088 -3.107", "P -1.884 1.088 -3.107", "Ga 0.000 0.001 3.970"], "at_the_reference": ["C 0.000 0.000 0.000", "Ga 0.000 0.000 -2.028", "Ga -1.660 -0.958 0.673", "Ga 0.000 1.917 0.673", "Ga 1.660 -0.958 0.673", "P 1.883 1.087 -3.086", "P 0.000 -2.174 -3.086", "P -1.883 1.087 -3.086", "P -1.897 -1.096 3.077", "P 0.000 2.190 3.077", "P 1.898 -1.096 3.076", "P 1.887 3.280 0.008", "P 3.784 -0.007 0.008", "P -1.898 -3.274 0.008", "P 1.898 -3.274 0.008", "P -3.784 -0.007 0.008", "P -1.886 3.280 0.008"]}, "run_times": ["r²SCAN relaxation of the perfect crystal, in the DFT code (2 atoms): 7 s on 8 vCPUs (AMD EPYC).", "r²SCAN relaxation of a fault, with single points of it and of the perfect crystal, in the DFT code, 2 runs (16 to 28 atoms): 63 to 87 s each on 16 vCPUs (AMD EPYC).", "a search of a guest's sites and forms on the learned potential PET-MAD (192 atoms): 146 s on 16 vCPUs (AMD EPYC).", "r²SCAN runs of the wide cell without a guest, in the DFT code, 2 runs (192 atoms): 29 to 117 s each on 16 vCPUs (AMD EPYC).", "r²SCAN relaxation and single point of a guest at one site, in the DFT code, 6 runs (192 atoms): 289 to 388 s each on 16 vCPUs (AMD EPYC).", "HSE06 single points on r²SCAN's structures, in the DFT code (192 atoms): 78 s on one H100.", "PBEsol search for the perfect crystal's volume, in the DFT code (2 atoms): 5 s on 8 vCPUs (AMD EPYC).", "PBEsol single points on r²SCAN's structures, in the DFT code, 4 runs (192 atoms): 169 to 182 s each on 16 vCPUs (AMD EPYC)."]}